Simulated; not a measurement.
{"material": "P2₁/c As₂Se₃(010) on R3m GeTe(11-20)", "family": "junctions of semiconductors and insulators", "design": {"substrate": "GeTe", "film": "As2Se3", "fit": 1}, "method": "One abrupt interface between two stoichiometric slabs in vacuum, at 0 K, with the film strained to the substrate. Indices are on the axes of each space group's standard setting. Each crystal was relaxed beforehand in r²SCAN+rVV10 in VASP. The learned potential PET-MAD ranked its faces and endings, and with D3 chose the arrangement, and but for magnetic metals and some other magnets set the film's thinning and inner displacements and each slab's far face, which DFT holds as they are. r²SCAN+rVV10 in our DFT code (PAW, 480 eV, dipole correction) relaxed up to 6 Å on each side of the interface, and the same atoms of each slab alone, for up to three pairs of endings. The values are those of the pair with the highest work of separation less the cost of its two cuts, which is the potential's less what the bare slabs gain in DFT. Band edges are those of the unstrained bulk crystals in HSE06, plus any spin–orbit shift, lined up by the atoms' potentials in each slab's middle, and followed to the interface along any field there. The spin–orbit shifts of GeTe are HSE06's own, on that build. They're how far the whole zone's edges move, against the mean potential, when the coupling is turned on. The spin–orbit shifts of As₂Se₃ are from r²SCAN in VASP.", "check_against_measurements": {"summary": "The valence offsets were compared with published measurements on 103 pairs, whatever face was measured, and the conduction offsets on 40, many of them derived from measured gaps. They were 0.91 and 0.93 eV off (root mean square). Half of the valence offsets were within 0.38 eV, but 19 missed by over 1 eV, and the worst by 3.9 eV. Sorted afterwards, those with a face that is said to be made neutral by a partly filled plane, or with a warning of a field, did no better than predicting no change, and those with a gap of over 6 eV were about 1.2 eV off. The work and the dipole are unchecked. About a fifth of the library was added after this comparison: most of its magnets, ordered alloys and semimetals, every crystal of over 24 atoms, and those with Pr, Nd or a noble gas.", "properties": {"valence offset": {"bar": "missed, with a mean error in a change of 0.92 eV, against a bar of 0.35 and 1.76 for predicting no change", "least_change_taken_as_resolved": "0.95 eV"}, "conduction offset": {"bar": "missed, with a mean error in a change of 0.70 eV, against a bar of 0.35 and 1.42 for predicting no change", "least_change_taken_as_resolved": "0.95 eV"}}}, "known_limit": "Our DFT code often warns that a k-mesh, which is shifted off Γ, lacks the crystal's symmetry. For 107 bulk crystals with that warning, the HSE06 gaps were within 0.1 eV of VASP's. Its effect on the slabs is untested.", "warnings": ["Nothing tests how far the two crystals would react in time, or whether this interface could be grown. Other faces, endings or oxygen contents can give very different values."], "caution": "Some of these results are doubtful; see the notes after them.", "substrate": {"formula": "GeTe", "space_group": "R3m", "lattice_lengths_A": [4.177, 4.177, 10.751], "face": "(11-20)", "cells_in_the_ending": 1, "outer_planes_before_relaxing": "GeTe, GeTe at 2.1 Å", "on_the_relaxed_bare_face": "each element's outermost atom lies at a depth of 0.0 Å for Te and 0.2 Å for Ge", "hse06_gap_eV": 0.6, "r2scan_rvv10_gap_without_spin_orbit_coupling_eV": 0.55, "spin_orbit_coupling_included": true, "bare_ionisation_energy_eV": 4.68, "bare_electron_affinity_eV": 4.08}, "film": {"formula": "As2Se3", "space_group": "P2_1/c", "lattice_lengths_A": [4.306, 9.982, 12.828], "face": "(010)", "cells_in_the_ending": 1, "outer_planes_before_relaxing": "Se₂, As₂Se at 1.0 Å, As₂Se at 2.2 Å, Se₂ at 3.0 Å", "on_the_relaxed_bare_face": "each element's outermost atom lies at a depth of 0.0 Å for Se and 0.8 Å for As", "note": "The lattice lengths are the unstrained crystal's, and the bare levels the strained film's.", "hse06_gap_eV": 1.95, "r2scan_rvv10_gap_without_spin_orbit_coupling_eV": 1.47, "spin_orbit_coupling_included": true, "bare_ionisation_energy_eV": 5.65, "bare_electron_affinity_eV": 3.7}, "fit": "1 cell of As₂Se₃(010) on 2 of GeTe(11-20), with [100] along [1-10-1], in 51.9 Å² and 94 atoms; the film is strained by +1.7% and −2.3% in the plane and +0.2% along its normal", "values": {"valence_offset_eV": -1.2, "conduction_offset_eV": 0.15, "work_of_separation_J_per_m2": 0.37, "shortest_distance_across_A": 3.24, "interface_dipole_eV": -0.23, "alignment": "between types I and II, as the two conduction edges are nearly level"}, "standard_errors": {}, "definitions": {"valence_offset_eV": "The film's valence edge less the substrate's.", "conduction_offset_eV": "The film's conduction edge less the substrate's.", "work_of_separation_J_per_m2": "The energy to part the interface into two relaxed slabs, with the film still strained.", "shortest_distance_across_A": "The shortest distance between an atom of the substrate and one of the film.", "interface_dipole_eV": "How far joining raises the film's levels against the substrate's, from where a common vacuum level puts them."}, "search": ["the learned potential PET-MAD, with D3's dispersion, relaxed 32 placings, and has a work of separation of 0.41 J/m² for this one", "GeTe ends, before relaxing and in one cell of its face, in GeTe, GeTe at 2.1 Å", "As₂Se₃ ends, before relaxing and in one cell of its face, in Se₂, As₂Se at 1.0 Å, As₂Se at 2.2 Å, Se₂ at 3.0 Å"], "other_endings": [], "bonding": "shortest distance across 3.24 Å (Se–Ge, the film's atom first); contacts within 1.17 times their covalent radii and 0.7 Å of both atoms' shortest: none", "structure": {"cell_A": [[4.32, 0.0, 0.0], [0.562, 12.004, 0.0], [0.0, 0.0, 60.48]], "symbols": "Ge Te Ge Te Ge Te Ge Te Ge Te Ge Te Ge Te Ge Te Ge Te Ge Te Ge Te Ge Te Ge Te Ge Te Ge Te Ge Te Ge Te Ge Te Ge Te Ge Te Ge Te Ge Te Se Se As As Se Se As As Se Se Se Se As As Se Se As As Se Se Se Se As As Se Se As As Se Se Se Se As As Se Se As As Se Se Se Se As As Se Se As As Se Se", "substrate_atoms": 44, "positions_from_the_learned_potential_A": [[4.3, 6.07, 7.29], [4.1, 2.76, 7.02], [2.08, 2.94, 8.9], [2.08, 5.78, 9.09], [4.51, 6.08, 11.36], [4.14, 2.79, 11.28], [2.28, 2.99, 13.35], [2.13, 5.79, 13.35], [4.58, 5.99, 15.43], [4.15, 2.79, 15.43], [2.28, 2.99, 17.52], [2.13, 5.79, 17.52], [4.58, 5.99, 19.61], [4.15, 2.79, 19.61], [2.28, 2.99, 21.7], [2.13, 5.79, 21.7], [4.54, 6.07, 23.74], [4.13, 2.8, 23.78], [2.11, 2.96, 26.1], [2.09, 5.8, 25.98], [4.37, 6.16, 27.88], [4.1, 2.79, 28.0], [4.02, 0.07, 7.29], [4.39, 8.76, 7.02], [2.36, 8.94, 8.9], [2.36, 11.78, 9.09], [4.23, 0.08, 11.36], [4.42, 8.8, 11.28], [2.56, 8.99, 13.35], [2.41, 11.8, 13.35], [4.86, 11.99, 15.43], [4.43, 8.8, 15.43], [2.56, 8.99, 17.52], [2.41, 11.8, 17.52], [4.86, 11.99, 19.61], [4.43, 8.8, 19.61], [2.56, 8.99, 21.7], [2.41, 11.8, 21.7], [4.25, 0.07, 23.73], [4.44, 8.8, 23.73], [2.37, 8.95, 26.04], [2.37, 11.8, 25.98], [4.08, 0.09, 27.87], [4.42, 8.83, 27.89], [3.73, 0.38, 53.46], [4.01, 5.74, 53.27], [1.48, 10.69, 52.59], [1.3, 7.37, 52.46], [1.86, 3.12, 52.4], [4.28, 9.13, 51.45], [3.2, 1.37, 51.36], [3.35, 4.66, 51.24], [2.15, 11.74, 50.55], [1.85, 6.37, 50.35], [1.38, 2.87, 48.48], [1.66, 9.47, 48.18], [4.2, 4.56, 47.59], [4.36, 7.86, 47.37], [3.25, 0.09, 47.38], [1.36, 6.08, 46.36], [1.92, 1.86, 46.36], [2.32, 10.57, 46.15], [3.54, 3.46, 45.55], [3.81, 8.87, 45.25], [3.61, 0.42, 43.48], [3.88, 5.83, 43.17], [1.34, 10.72, 42.58], [1.19, 7.43, 42.37], [1.74, 3.2, 42.38], [4.18, 9.2, 41.35], [3.07, 1.43, 41.37], [3.22, 4.72, 41.15], [2.01, 11.83, 40.56], [1.73, 6.41, 40.25], [1.38, 2.87, 38.47], [1.66, 9.47, 38.17], [4.2, 4.56, 37.58], [4.36, 7.86, 37.36], [3.25, 0.09, 37.37], [1.36, 6.08, 36.35], [1.92, 1.86, 36.35], [2.32, 10.57, 36.14], [3.54, 3.46, 35.55], [3.81, 8.87, 35.25], [3.81, 0.42, 33.37], [4.13, 5.7, 33.17], [1.54, 10.7, 32.56], [1.4, 7.36, 32.44], [1.93, 3.12, 32.15], [4.35, 9.13, 31.5], [3.29, 1.35, 31.21], [3.49, 4.68, 31.09], [2.26, 11.68, 30.42], [2.02, 6.46, 30.26]], "relaxed_positions_A": [[4.3, 6.07, 7.29], [4.1, 2.76, 7.02], [2.08, 2.94, 8.9], [2.08, 5.78, 9.09], [4.51, 6.08, 11.36], [4.14, 2.79, 11.28], [2.28, 2.99, 13.35], [2.13, 5.79, 13.35], [4.58, 5.99, 15.43], [4.15, 2.79, 15.43], [2.28, 2.99, 17.52], [2.13, 5.79, 17.52], [4.58, 5.99, 19.61], [4.15, 2.79, 19.61], [2.28, 2.99, 21.7], [2.13, 5.79, 21.7], [4.5, 6.08, 23.69], [4.1, 2.79, 23.82], [2.11, 2.96, 26.05], [2.07, 5.8, 25.93], [4.3, 6.15, 27.78], [4.07, 2.76, 27.99], [4.02, 0.07, 7.29], [4.39, 8.76, 7.02], [2.36, 8.94, 8.9], [2.36, 11.78, 9.09], [4.23, 0.08, 11.36], [4.42, 8.8, 11.28], [2.56, 8.99, 13.35], [2.41, 11.8, 13.35], [4.86, 11.99, 15.43], [4.43, 8.8, 15.43], [2.56, 8.99, 17.52], [2.41, 11.8, 17.52], [4.86, 11.99, 19.61], [4.43, 8.8, 19.61], [2.56, 8.99, 21.7], [2.41, 11.8, 21.7], [4.22, 0.06, 23.7], [4.41, 8.79, 23.76], [2.35, 8.95, 26.0], [2.35, 11.8, 25.94], [4.02, 0.08, 27.79], [4.36, 8.81, 27.88], [3.9, 0.28, 53.46], [4.18, 5.64, 53.27], [1.64, 10.59, 52.59], [1.46, 7.27, 52.45], [2.03, 3.03, 52.4], [4.45, 9.04, 51.45], [3.36, 1.27, 51.36], [3.51, 4.56, 51.24], [2.32, 11.65, 50.55], [2.02, 6.28, 50.35], [1.54, 2.77, 48.48], [1.83, 9.37, 48.18], [4.36, 4.47, 47.58], [4.53, 7.77, 47.37], [3.41, -0.01, 47.38], [1.53, 5.99, 46.35], [2.09, 1.77, 46.36], [2.49, 10.48, 46.15], [3.71, 3.37, 45.55], [3.98, 8.77, 45.25], [3.78, 0.32, 43.48], [4.05, 5.73, 43.17], [1.51, 10.63, 42.58], [1.36, 7.33, 42.37], [1.9, 3.11, 42.38], [4.35, 9.1, 41.34], [3.23, 1.34, 41.36], [3.38, 4.62, 41.14], [2.17, 11.74, 40.55], [1.89, 6.32, 40.25], [1.54, 2.77, 38.47], [1.83, 9.37, 38.17], [4.36, 4.47, 37.58], [4.53, 7.77, 37.36], [3.41, -0.01, 37.37], [1.53, 5.99, 36.35], [2.09, 1.77, 36.35], [2.49, 10.48, 36.14], [3.71, 3.37, 35.54], [3.98, 8.77, 35.24], [3.86, 0.44, 33.4], [4.15, 5.69, 33.17], [1.58, 10.7, 32.6], [1.43, 7.35, 32.46], [1.98, 3.13, 32.16], [4.4, 9.14, 31.51], [3.33, 1.35, 31.22], [3.5, 4.71, 31.06], [2.28, 11.67, 30.46], [2.03, 6.48, 30.28]], "largest_force_eV_per_A": 0.02}, "notes_on_the_results": {"warnings": ["The comparison with measurements had no search of the whole zone, and took every spin–orbit shift from r²SCAN, so it doesn't test how the edges of GeTe are found here."]}, "run_times": ["structure search with the learned potential PET-MAD and D3 (94 atoms): 186 s on 16 vCPUs (AMD EPYC).", "r²SCAN+rVV10 potentials and edges of a bulk crystal in our DFT code, 2 runs (2 to 20 atoms): 7 to 11 s each on 16 vCPUs (AMD EPYC).", "HSE06 band edges of a bulk crystal in our DFT code, 2 runs (2 to 20 atoms): 11 to 35 s each on 16 vCPUs (AMD EPYC).", "r²SCAN+rVV10 relaxation of a slab in our DFT code, 3 runs (44 to 94 atoms): 84 to 494 s each on 16 vCPUs (Intel Xeon).", "r²SCAN+rVV10 single point of a slab in our DFT code, 3 runs (44 to 94 atoms): 47 to 136 s each on 16 vCPUs (Intel Xeon).", "HSE06 band edges of GeTe, at listed points and over the zone, in our DFT code (2 atoms): 11 s on 16 vCPUs (AMD EPYC).", "HSE06 band edges of GeTe over the zone, without and with spin–orbit coupling, each started from r²SCAN, in our DFT code (2 atoms): 110 s on 16 vCPUs (Intel Xeon).", "HSE06 band edges of As₂Se₃, at listed points and over the zone, in our DFT code (20 atoms): 42 s on 16 vCPUs (Intel Xeon)."]}